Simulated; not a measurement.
{"series": "added HF, on bare α-Al₂O₃(1-102)", "what_changes": "the coverage", "about": "These values are gathered from the members' own records, and the series may have further members that aren't given here. A pair of members is compared in the methods that have both. The methods disagree on it if two put it in opposite orders, each by more than any stated margin, and it's otherwise too close to tell if one is within that margin. Signs are counted likewise. A percentage is null where the mean size is within the margin. Agreement between methods doesn't show that they're right.", "quantities": [{"quantity": "the mean energy of HF(g) → HF(surface, split or whole), in eV", "methods_and_checks": ["r²SCAN+rVV10, on the lowest structures that a search on learned potentials and DFT's relaxations found. A mean or a change counts from the starting surface. RPBE, rev-vdW-DF2 and HSE06 are single points on the r²SCAN+rVV10 structures and lattice, and of those only rev-vdW-DF2 has dispersion. The cell keeps the untreated lattice, so a modified layer can be strained. Energies have no zero-point, thermal or spin–orbit terms, and none is a barrier. These values haven't been checked against measurements."], "members": [{"member": "0.8 per nm², or 1/5 for each (1×1) cell of the unreconstructed face", "note": "The added atoms lie on the surface, and break none of its back bonds. Still whole: 0 of the 1 HF.", "r²SCAN+rVV10": -2.25, "RPBE": -1.75, "rev-vdW-DF2": -2.08, "HSE06": -1.98}, {"member": "1.6 per nm², or 2/5 for each (1×1) cell of the unreconstructed face", "note": "The added atoms lie on the surface, and break none of its back bonds. Still whole: 0 of the 2 HF.", "r²SCAN+rVV10": -2.3, "RPBE": -1.76, "rev-vdW-DF2": -2.12, "HSE06": -2.03}, {"member": "4.1 per nm², or 1 for each (1×1) cell of the unreconstructed face", "note": "The added atoms lie on the surface, and break none of its back bonds. Still whole: 0 of the 5 HF.", "r²SCAN+rVV10": -2.31, "RPBE": -1.74, "rev-vdW-DF2": -2.12, "HSE06": -2.03}, {"member": "6.6 per nm², or 8/5 for each (1×1) cell of the unreconstructed face", "note": "The added atoms lie on the surface, and break none of its back bonds. Still whole: 0 of the 8 HF.", "r²SCAN+rVV10": -2.25, "RPBE": -1.61, "rev-vdW-DF2": -2.03, "HSE06": -1.94}, {"member": "8.2 per nm², or 2 for each (1×1) cell of the unreconstructed face", "note": "The added atoms lie on the surface, and break none of its back bonds. Still whole: 0 of the 10 HF.", "r²SCAN+rVV10": -2.24, "RPBE": -1.56, "rev-vdW-DF2": -2.01, "HSE06": -1.93}, {"member": "12.3 per nm², or 3 for each (1×1) cell of the unreconstructed face", "note": "Back bonds broken in the cell: 20. Added atoms that lie beneath a neighbour, other than H on N, O or a halogen: 3. Atoms other than H, N, O, S and halogens that lie over 1.2 Å from the starting places that they best match: 2 Al (up to 3.8 Å; 1 lifted by over 1.5 Å, and at most 2.8). Still whole: 0 of the 15 HF. New bonds among the surface's own atoms: 2 Al–O. Formed, and still on the surface: 5 H₂O (3 bonded to an atom of the surface).", "r²SCAN+rVV10": -1.79, "RPBE": -1.23, "rev-vdW-DF2": -1.6, "HSE06": -1.52}], "agreement": {"margin": 0.03, "all methods": {"on_each_member's_sign": {"agree": 6, "disagree": 0}, "on_each_pair's_order": {"agree": 9, "disagree": 0, "too_close_to_tell": 6}}, "RPBE against r²SCAN+rVV10": {"on_each_member's_sign": {"agree": 6, "disagree": 0}, "on_each_pair's_order": {"agree": 9, "disagree": 0, "too_close_to_tell": 6}, "mean_difference": 0.582, "mean_absolute_difference_as_percent_of_the_mean_size": 26.6, "mean_absolute_difference_in_changes_between_members_as_percent_of_their_mean_size": 43.5}, "rev-vdW-DF2 against r²SCAN+rVV10": {"on_each_member's_sign": {"agree": 6, "disagree": 0}, "on_each_pair's_order": {"agree": 11, "disagree": 0, "too_close_to_tell": 4}, "mean_difference": 0.197, "mean_absolute_difference_as_percent_of_the_mean_size": 9.0, "mean_absolute_difference_in_changes_between_members_as_percent_of_their_mean_size": 15.1}, "HSE06 against r²SCAN+rVV10": {"on_each_member's_sign": {"agree": 6, "disagree": 0}, "on_each_pair's_order": {"agree": 11, "disagree": 0, "too_close_to_tell": 4}, "mean_difference": 0.285, "mean_absolute_difference_as_percent_of_the_mean_size": 13.0, "mean_absolute_difference_in_changes_between_members_as_percent_of_their_mean_size": 11.9}}}, {"quantity": "the rise of the vacuum level over the slab's inside, in eV", "methods_and_checks": [{"for": ["0.8 per nm², or 1/5 for each (1×1) cell of the unreconstructed face", "1.6 per nm², or 2/5 for each (1×1) cell of the unreconstructed face", "4.1 per nm², or 1 for each (1×1) cell of the unreconstructed face", "6.6 per nm², or 8/5 for each (1×1) cell of the unreconstructed face", "8.2 per nm², or 2 for each (1×1) cell of the unreconstructed face"], "about": "r²SCAN+rVV10, on the lowest structures that a search on learned potentials and DFT's relaxations found. A mean or a change counts from the starting surface. RPBE, rev-vdW-DF2 and HSE06 are single points on the r²SCAN+rVV10 structures and lattice, and of those only rev-vdW-DF2 has dispersion. The cell keeps the untreated lattice, so a modified layer can be strained. Energies have no zero-point, thermal or spin–orbit terms, and none is a barrier. These values haven't been checked against measurements."}, {"for": ["12.3 per nm², or 3 for each (1×1) cell of the unreconstructed face"], "about": "r²SCAN+rVV10, on the lowest structures that a search on learned potentials and DFT's relaxations found. A mean or a change counts from the starting surface. RPBE, rev-vdW-DF2 and HSE06 are single points on the r²SCAN+rVV10 structures and lattice, and of those only rev-vdW-DF2 has dispersion. The cell keeps the untreated lattice, so a modified layer can be strained. Energies have no zero-point, thermal or spin–orbit terms, and none is a barrier. These values haven't been checked against measurements. A rebuilt layer's shift of levels depends on the structure that its search ended in, which all the methods share. In 76 such layers a second search moved it by a mean 22% (0.24 eV) in r²SCAN+rVV10, and by up to 2 eV, with a change of sign. It moved 78 plain overlayers' shifts by a mean 4%, and seven of those by 0.05 to 0.5 eV."}], "members": [{"member": "0.8 per nm², or 1/5 for each (1×1) cell of the unreconstructed face", "r²SCAN+rVV10": 0.28, "RPBE": 0.28, "rev-vdW-DF2": 0.27, "HSE06": 0.3}, {"member": "1.6 per nm², or 2/5 for each (1×1) cell of the unreconstructed face", "r²SCAN+rVV10": 0.58, "RPBE": 0.57, "rev-vdW-DF2": 0.55, "HSE06": 0.61}, {"member": "4.1 per nm², or 1 for each (1×1) cell of the unreconstructed face", "r²SCAN+rVV10": 1.39, "RPBE": 1.38, "rev-vdW-DF2": 1.31, "HSE06": 1.46}, {"member": "6.6 per nm², or 8/5 for each (1×1) cell of the unreconstructed face", "r²SCAN+rVV10": 2.04, "RPBE": 2.03, "rev-vdW-DF2": 1.93, "HSE06": 2.16}, {"member": "8.2 per nm², or 2 for each (1×1) cell of the unreconstructed face", "r²SCAN+rVV10": 2.5, "RPBE": 2.48, "rev-vdW-DF2": 2.35, "HSE06": 2.64}, {"member": "12.3 per nm², or 3 for each (1×1) cell of the unreconstructed face", "r²SCAN+rVV10": 1.28, "RPBE": 1.3, "rev-vdW-DF2": 1.18, "HSE06": 1.41}], "agreement": {"margin": 0.03, "all methods": {"on_each_member's_sign": {"agree": 6, "disagree": 0}, "on_each_pair's_order": {"agree": 15, "disagree": 0}}, "RPBE against r²SCAN+rVV10": {"on_each_member's_sign": {"agree": 6, "disagree": 0}, "on_each_pair's_order": {"agree": 15, "disagree": 0}, "mean_difference": -0.005, "mean_absolute_difference_as_percent_of_the_mean_size": 0.9, "mean_absolute_difference_in_changes_between_members_as_percent_of_their_mean_size": 1.5}, "rev-vdW-DF2 against r²SCAN+rVV10": {"on_each_member's_sign": {"agree": 6, "disagree": 0}, "on_each_pair's_order": {"agree": 15, "disagree": 0}, "mean_difference": -0.08, "mean_absolute_difference_as_percent_of_the_mean_size": 5.9, "mean_absolute_difference_in_changes_between_members_as_percent_of_their_mean_size": 6.2}, "HSE06 against r²SCAN+rVV10": {"on_each_member's_sign": {"agree": 6, "disagree": 0}, "on_each_pair's_order": {"agree": 15, "disagree": 0}, "mean_difference": 0.085, "mean_absolute_difference_as_percent_of_the_mean_size": 6.3, "mean_absolute_difference_in_changes_between_members_as_percent_of_their_mean_size": 6.1}}}, {"quantity": "the mean energy of HF(g) → HF(surface, split or whole), with the RPA, in eV", "methods_and_checks": ["r²SCAN+rVV10, as for the other mean energy. The RPA is exact exchange and the random-phase approximation's correlation on PBEsol's orbitals, in the DFT code, as single points without spin on the r²SCAN+rVV10 structures, and rSE adds renormalised single excitations. The slabs have one shifted k-point, or 2×2 where that needed a large correction, and 10 Å or more of vacuum, and the response a cutoff of 200 eV, with the DFT code's own corrections for the mesh and that cutoff. A 2×2 mesh moved three such energies by at most 2%, and six with large corrections by 1 to 22% (about 0.02 eV at most). 400 eV moved three on Si(100) by about 1%. These values haven't been checked against measurements."], "members": [{"member": "0.8 per nm², or 1/5 for each (1×1) cell of the unreconstructed face", "r²SCAN+rVV10": -2.25, "RPA": -2.05, "RPA+rSE": -2.17}, {"member": "1.6 per nm², or 2/5 for each (1×1) cell of the unreconstructed face", "r²SCAN+rVV10": -2.3, "RPA": -2.1, "RPA+rSE": -2.22}, {"member": "4.1 per nm², or 1 for each (1×1) cell of the unreconstructed face", "r²SCAN+rVV10": -2.31, "RPA": -2.11, "RPA+rSE": -2.23}, {"member": "6.6 per nm², or 8/5 for each (1×1) cell of the unreconstructed face", "r²SCAN+rVV10": -2.25, "RPA": -2.04, "RPA+rSE": -2.17}, {"member": "8.2 per nm², or 2 for each (1×1) cell of the unreconstructed face", "r²SCAN+rVV10": -2.24, "RPA": -2.04, "RPA+rSE": -2.17}, {"member": "12.3 per nm², or 3 for each (1×1) cell of the unreconstructed face", "r²SCAN+rVV10": -1.79, "RPA": -1.59, "RPA+rSE": -1.7}], "agreement": {"margin": 0.03, "all methods": {"on_each_member's_sign": {"agree": 6, "disagree": 0}, "on_each_pair's_order": {"agree": 11, "disagree": 0, "too_close_to_tell": 4}}, "RPA against r²SCAN+rVV10": {"on_each_member's_sign": {"agree": 6, "disagree": 0}, "on_each_pair's_order": {"agree": 11, "disagree": 0, "too_close_to_tell": 4}, "mean_difference": 0.202, "mean_absolute_difference_as_percent_of_the_mean_size": 9.2, "mean_absolute_difference_in_changes_between_members_as_percent_of_their_mean_size": 1.8}, "RPA+rSE against r²SCAN+rVV10": {"on_each_member's_sign": {"agree": 6, "disagree": 0}, "on_each_pair's_order": {"agree": 11, "disagree": 0, "too_close_to_tell": 4}, "mean_difference": 0.08, "mean_absolute_difference_as_percent_of_the_mean_size": 3.7, "mean_absolute_difference_in_changes_between_members_as_percent_of_their_mean_size": 3.6}}}, {"quantity": "the energy to take off H₂O(g), in eV", "methods_and_checks": ["r²SCAN+rVV10. Each value is one local removal from the lowest structure that a search found, with ligands from within 5 Å. What stays behind was only relaxed, so a value is an upper bound, and can jump by several eV between members with the atom that was within reach and how well its hole heals. All the methods share those structures, so their agreement doesn't make such a jump a trend in etching. None has been checked against a measurement. RPBE, rev-vdW-DF2 and HSE06 are single points on the r²SCAN+rVV10 structures and lattice, and of those only rev-vdW-DF2 has dispersion. The cell keeps the untreated lattice, so a modified layer can be strained. Energies have no zero-point, thermal or spin–orbit terms, and none is a barrier."], "members": [{"member": "1.6 per nm², or 2/5 for each (1×1) cell of the unreconstructed face", "note": "Bonds cut: 3 Al–O and 1 O–H. It had 1 of its 2 ligands, and took 1 from other atoms. With the rest in its lowest known form it would be 2.41 eV in r²SCAN+rVV10.", "r²SCAN+rVV10": 2.55, "RPBE": 1.78, "rev-vdW-DF2": 2.36, "HSE06": 2.24}, {"member": "4.1 per nm², or 1 for each (1×1) cell of the unreconstructed face", "note": "Bonds cut: 3 Al–O and 1 O–H. It had 1 of its 2 ligands, and took 1 from other atoms.", "r²SCAN+rVV10": 2.6, "RPBE": 1.77, "rev-vdW-DF2": 2.39, "HSE06": 2.28}, {"member": "6.6 per nm², or 8/5 for each (1×1) cell of the unreconstructed face", "note": "Bonds cut: 3 Al–O and 1 O–H. It had 1 of its 2 ligands, and took 1 from other atoms.", "r²SCAN+rVV10": 2.93, "RPBE": 1.8, "rev-vdW-DF2": 2.62, "HSE06": 2.51}, {"member": "8.2 per nm², or 2 for each (1×1) cell of the unreconstructed face", "note": "Bonds cut: 3 Al–O and 1 O–H. It had 1 of its 2 ligands, and took 1 from other atoms.", "r²SCAN+rVV10": 2.92, "RPBE": 1.77, "rev-vdW-DF2": 2.6, "HSE06": 2.49}, {"member": "12.3 per nm², or 3 for each (1×1) cell of the unreconstructed face", "note": "Bonds cut: none. It had 2 of its 2 ligands already.", "r²SCAN+rVV10": 0.86, "RPBE": 0.43, "rev-vdW-DF2": 0.8, "HSE06": 0.64}], "agreement": {"margin": 0.03, "all methods": {"on_each_member's_sign": {"agree": 5, "disagree": 0}, "on_each_pair's_order": {"agree": 4, "disagree": 0, "too_close_to_tell": 6}}, "RPBE against r²SCAN+rVV10": {"on_each_member's_sign": {"agree": 5, "disagree": 0}, "on_each_pair's_order": {"agree": 4, "disagree": 0, "too_close_to_tell": 6}, "mean_difference": -0.862, "mean_absolute_difference_as_percent_of_the_mean_size": 36.3, "mean_absolute_difference_in_changes_between_members_as_percent_of_their_mean_size": 39.9}, "rev-vdW-DF2 against r²SCAN+rVV10": {"on_each_member's_sign": {"agree": 5, "disagree": 0}, "on_each_pair's_order": {"agree": 8, "disagree": 0, "too_close_to_tell": 2}, "mean_difference": -0.218, "mean_absolute_difference_as_percent_of_the_mean_size": 9.2, "mean_absolute_difference_in_changes_between_members_as_percent_of_their_mean_size": 14.2}, "HSE06 against r²SCAN+rVV10": {"on_each_member's_sign": {"agree": 5, "disagree": 0}, "on_each_pair's_order": {"agree": 9, "disagree": 0, "too_close_to_tell": 1}, "mean_difference": -0.34, "mean_absolute_difference_as_percent_of_the_mean_size": 14.3, "mean_absolute_difference_in_changes_between_members_as_percent_of_their_mean_size": 11.8}}}, {"quantity": "the energy to take off AlF₃(g), in eV", "methods_and_checks": ["r²SCAN+rVV10. Each value is one local removal from the lowest structure that a search found, with ligands from within 5 Å. What stays behind was only relaxed, so a value is an upper bound, and can jump by several eV between members with the atom that was within reach and how well its hole heals. All the methods share those structures, so their agreement doesn't make such a jump a trend in etching. None has been checked against a measurement. RPBE, rev-vdW-DF2 and HSE06 are single points on the r²SCAN+rVV10 structures and lattice, and of those only rev-vdW-DF2 has dispersion. The cell keeps the untreated lattice, so a modified layer can be strained. Energies have no zero-point, thermal or spin–orbit terms, and none is a barrier."], "members": [{"member": "4.1 per nm², or 1 for each (1×1) cell of the unreconstructed face", "note": "Bonds cut: 5 Al–O and 3 Al–F. It had none of its 3 ligands, and took 3 from other atoms.", "r²SCAN+rVV10": 6.65, "RPBE": 4.86, "rev-vdW-DF2": 6.09, "HSE06": 5.85}, {"member": "6.6 per nm², or 8/5 for each (1×1) cell of the unreconstructed face", "note": "Bonds cut: 5 Al–O and 2 Al–F. It had 1 of its 3 ligands, and took 2 from other atoms.", "r²SCAN+rVV10": 5.12, "RPBE": 3.12, "rev-vdW-DF2": 4.53, "HSE06": 4.21}, {"member": "8.2 per nm², or 2 for each (1×1) cell of the unreconstructed face", "note": "Bonds cut: 5 Al–O and 2 Al–F. It had 1 of its 3 ligands, and took 2 from other atoms.", "r²SCAN+rVV10": 5.24, "RPBE": 3.12, "rev-vdW-DF2": 4.6, "HSE06": 4.28}, {"member": "12.3 per nm², or 3 for each (1×1) cell of the unreconstructed face", "note": "Bonds cut: 2 Al–F. It had 3 of its 3 ligands already.", "r²SCAN+rVV10": 2.9, "RPBE": 1.28, "rev-vdW-DF2": 2.35, "HSE06": 2.16}], "agreement": {"margin": 0.03, "all methods": {"on_each_member's_sign": {"agree": 4, "disagree": 0}, "on_each_pair's_order": {"agree": 5, "disagree": 0, "too_close_to_tell": 1}}, "RPBE against r²SCAN+rVV10": {"on_each_member's_sign": {"agree": 4, "disagree": 0}, "on_each_pair's_order": {"agree": 5, "disagree": 0, "too_close_to_tell": 1}, "mean_difference": -1.88, "mean_absolute_difference_as_percent_of_the_mean_size": 37.8, "mean_absolute_difference_in_changes_between_members_as_percent_of_their_mean_size": 15.0}, "rev-vdW-DF2 against r²SCAN+rVV10": {"on_each_member's_sign": {"agree": 4, "disagree": 0}, "on_each_pair's_order": {"agree": 6, "disagree": 0}, "mean_difference": -0.585, "mean_absolute_difference_as_percent_of_the_mean_size": 11.8, "mean_absolute_difference_in_changes_between_members_as_percent_of_their_mean_size": 2.6}, "HSE06 against r²SCAN+rVV10": {"on_each_member's_sign": {"agree": 4, "disagree": 0}, "on_each_pair's_order": {"agree": 6, "disagree": 0}, "mean_difference": -0.853, "mean_absolute_difference_as_percent_of_the_mean_size": 17.1, "mean_absolute_difference_in_changes_between_members_as_percent_of_their_mean_size": 6.8}}}]}